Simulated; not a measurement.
{"material": "Fm-3m CaF₂(110) on R-3 CaSnO₃(01-12)", "family": "junctions of semiconductors and insulators", "design": {"substrate": "CaSnO3 R-3", "film": "CaF2", "fit": 1}, "method": "One abrupt interface between two stoichiometric slabs in vacuum, at 0 K, with the film strained to the substrate. Indices are on the axes of each space group's standard setting. Each crystal was relaxed beforehand in r²SCAN+rVV10 in VASP. The learned potential PET-MAD ranked its faces and endings, and with D3 chose the arrangement, and but for magnetic metals and some other magnets set the film's thinning and inner displacements and each slab's far face, which DFT holds as they are. r²SCAN+rVV10 in our DFT code (PAW, 480 eV, dipole correction) relaxed up to 6 Å on each side of the interface, and the same atoms of each slab alone, for up to three pairs of endings. The values are those of the pair with the highest work of separation less the cost of its two cuts, which is the potential's less what the bare slabs gain in DFT. Band edges are those of the unstrained bulk crystals in HSE06, plus any spin–orbit shift from r²SCAN in VASP, lined up by the atoms' potentials in each slab's middle, and followed to the interface along any field there.", "check_against_measurements": {"summary": "The valence offsets were compared with published measurements on 103 pairs, whatever face was measured, and the conduction offsets on 40, many of them derived from measured gaps. They were 0.91 and 0.93 eV off (root mean square). Half of the valence offsets were within 0.38 eV, but 19 missed by over 1 eV, and the worst by 3.9 eV. Sorted afterwards, those with a face that is said to be made neutral by a partly filled plane, or with a warning of a field, did no better than predicting no change, and those with a gap of over 6 eV were about 1.2 eV off. The work and the dipole are unchecked. About a fifth of the library was added after this comparison: most of its magnets, ordered alloys and semimetals, every crystal of over 24 atoms, and those with Pr, Nd or a noble gas.", "properties": {"valence offset": {"bar": "missed, with a mean error in a change of 0.92 eV, against a bar of 0.35 and 1.76 for predicting no change", "least_change_taken_as_resolved": "0.95 eV"}, "conduction offset": {"bar": "missed, with a mean error in a change of 0.70 eV, against a bar of 0.35 and 1.42 for predicting no change", "least_change_taken_as_resolved": "0.95 eV"}}}, "known_limit": "Our DFT code often warns that a k-mesh, which is shifted off Γ, lacks the crystal's symmetry. For 107 bulk crystals with that warning, the HSE06 gaps were within 0.1 eV of VASP's. Its effect on the slabs is untested.", "warnings": ["Nothing tests how far the two crystals would react in time, or whether this interface could be grown. Other faces, endings or oxygen contents can give very different values."], "caution": "Some of these results are doubtful; see the notes after them.", "substrate": {"formula": "CaSnO3", "space_group": "R-3", "lattice_lengths_A": [5.504, 5.504, 15.254], "face": "(01-12)", "cells_in_the_ending": 1, "outer_planes_before_relaxing": "O₂, CaSn at 0.5 Å, O₂ at 1.3 Å, CaSnO at 2.2 Å", "on_the_relaxed_bare_face": "each element's outermost atom lies at a depth of 0.0 Å for O, 0.3 Å for Ca and 0.7 Å for Sn", "hse06_gap_eV": 4.8, "r2scan_rvv10_gap_without_spin_orbit_coupling_eV": 3.74, "spin_orbit_coupling_included": true, "bare_ionisation_energy_eV": 7.04, "bare_electron_affinity_eV": 2.23}, "film": {"formula": "CaF2", "space_group": "Fm-3m", "lattice_lengths_A": [5.427, 5.427, 5.427], "face": "(110)", "cells_in_the_ending": 1, "outer_planes_before_relaxing": "CaF₂, CaF₂ at 1.9 Å", "on_the_relaxed_bare_face": "each element's outermost atom lies at a depth of 0.0 Å for F and 0.2 Å for Ca", "note": "The lattice lengths are the unstrained crystal's, and the bare levels the strained film's.", "hse06_gap_eV": 9.49, "r2scan_rvv10_gap_without_spin_orbit_coupling_eV": 7.94, "spin_orbit_coupling_included": false, "bare_ionisation_energy_eV": 8.72, "bare_electron_affinity_eV": -0.78}, "fit": "3 cells of CaF₂(110) on 2 of CaSnO₃(01-12), with [001] along [2-1-10], in 66.0 Å² and 190 atoms; the film is strained by +4.2% and +1.4% in the plane and −2.7% along its normal", "values": {"valence_offset_eV": -2.52, "conduction_offset_eV": 2.17, "work_of_separation_J_per_m2": 1.12, "shortest_distance_across_A": 2.05, "interface_dipole_eV": -0.84, "alignment": "straddling (type I), with the lower conduction edge in CaSnO₃ and the higher valence edge in CaSnO₃"}, "standard_errors": {}, "definitions": {"valence_offset_eV": "The film's valence edge less the substrate's.", "conduction_offset_eV": "The film's conduction edge less the substrate's.", "work_of_separation_J_per_m2": "The energy to part the interface into two relaxed slabs, with the film still strained.", "shortest_distance_across_A": "The shortest distance between an atom of the substrate and one of the film.", "interface_dipole_eV": "How far joining raises the film's levels against the substrate's, from where a common vacuum level puts them."}, "search": ["the learned potential PET-MAD, with D3's dispersion, relaxed 32 placings, and has a work of separation of 1.20 J/m² for this one", "CaSnO₃ ends, before relaxing and in one cell of its face, in O₂, CaSn at 0.5 Å, O₂ at 1.3 Å, CaSnO at 2.2 Å", "CaF₂ ends, before relaxing and in one cell of its face, in CaF₂, CaF₂ at 1.9 Å"], "other_endings": [], "bonding": "shortest distance across 2.05 Å (F–Sn, the film's atom first); contacts within 1.17 times their covalent radii and 0.7 Å of both atoms' shortest: F–Sn 3.0 per nm² at 2.05–2.18 Å, Ca–O 6.1 per nm² at 2.24–2.62 Å, F–Ca 3.0 per nm² at 2.25–2.31 Å", "structure": {"cell_A": [[5.504, 0.0, 0.0], [0.0, 11.992, 0.0], [0.0, 0.0, 51.2]], "symbols": "O O Ca Sn O O Sn Ca O O O O Ca Sn O O Sn Ca O O O O Ca Sn O O Sn Ca O O O O Ca Sn O O Sn Ca O O O O Ca Sn O O Sn Ca O O O O Ca Sn O O Sn Ca O O O O Ca Sn O O Sn Ca O O O O Ca Sn O O Sn Ca O O O O Ca Sn O O Sn Ca O O O O Ca Sn O O Sn Ca O O Ca F F Ca F F Ca F F Ca F F Ca F F Ca F F Ca F F Ca F F Ca F F Ca F F Ca F F Ca F F Ca F F Ca F F Ca F F Ca F F Ca F F Ca F F Ca F F Ca F F Ca F F Ca F F Ca F F Ca F F Ca F F Ca F F Ca F F Ca F F Ca F F Ca F F", "substrate_atoms": 100, "positions_from_the_learned_potential_A": [[0.62, 4.53, 6.8], [1.69, 1.42, 7.07], [2.6, 3.56, 7.08], [0.04, 0.31, 7.45], [4.34, 1.91, 7.87], [3.8, 5.29, 8.13], [2.73, 0.9, 8.83], [5.46, 3.63, 8.94], [0.95, 5.94, 9.26], [2.1, 2.86, 9.38], [3.43, 0.98, 10.77], [4.55, 3.86, 11.05], [5.48, 0.1, 11.25], [2.75, 2.9, 11.33], [1.63, 4.47, 12.03], [1.12, 1.83, 12.2], [0.0, 3.41, 12.89], [2.75, 0.2, 13.02], [3.71, 2.45, 13.18], [4.84, 5.35, 13.44], [0.67, 3.48, 14.83], [1.79, 0.39, 15.09], [2.75, 2.63, 15.25], [5.5, 5.42, 15.38], [4.38, 1.0, 16.07], [3.88, 4.36, 16.24], [2.75, 5.94, 16.93], [0.0, 2.73, 17.06], [0.96, 4.97, 17.22], [2.09, 1.88, 17.48], [3.42, 0.01, 18.87], [4.54, 2.91, 19.13], [0.0, 5.16, 19.29], [2.75, 1.95, 19.42], [1.63, 3.52, 20.11], [1.12, 0.89, 20.28], [5.5, 2.46, 20.98], [2.77, 5.24, 21.09], [3.69, 1.51, 21.25], [4.84, 4.4, 21.56], [0.63, 2.48, 22.9], [1.83, 5.36, 23.13], [2.73, 1.79, 23.35], [0.05, 4.42, 23.52], [4.4, 0.08, 24.01], [3.95, 3.41, 24.41], [2.77, 5.0, 24.98], [5.49, 1.65, 25.14], [1.15, 3.78, 25.26], [2.15, 0.94, 25.52], [0.62, 10.53, 6.8], [1.69, 7.41, 7.07], [2.6, 9.55, 7.08], [0.04, 6.3, 7.45], [4.34, 7.9, 7.87], [3.8, 11.28, 8.13], [2.73, 6.9, 8.83], [5.46, 9.62, 8.94], [0.95, 11.93, 9.26], [2.1, 8.86, 9.38], [3.43, 6.97, 10.77], [4.55, 9.85, 11.05], [5.48, 6.1, 11.25], [2.75, 8.9, 11.33], [1.63, 10.46, 12.03], [1.12, 7.83, 12.2], [0.0, 9.41, 12.89], [2.75, 6.2, 13.02], [3.71, 8.44, 13.18], [4.84, 11.35, 13.44], [0.67, 9.47, 14.83], [1.79, 6.38, 15.09], [2.75, 8.63, 15.25], [5.5, 11.41, 15.38], [4.38, 6.99, 16.07], [3.88, 10.36, 16.24], [2.75, 11.93, 16.93], [0.0, 8.72, 17.06], [0.96, 10.97, 17.22], [2.09, 7.88, 17.48], [3.42, 6.0, 18.87], [4.54, 8.91, 19.13], [0.0, 11.15, 19.29], [2.75, 7.94, 19.42], [1.63, 9.52, 20.11], [1.12, 6.89, 20.28], [5.5, 8.46, 20.98], [2.77, 11.26, 21.09], [3.71, 7.49, 21.27], [4.85, 10.39, 21.48], [0.68, 8.52, 22.92], [1.77, 11.47, 23.08], [2.74, 7.66, 23.37], [0.03, 10.47, 23.43], [4.45, 6.03, 24.25], [3.88, 9.45, 24.24], [2.78, 11.11, 24.88], [5.5, 7.9, 25.18], [1.03, 10.08, 25.28], [2.02, 6.8, 25.53], [4.53, 4.66, 44.22], [0.31, 2.67, 44.4], [3.26, 2.66, 44.4], [1.78, 2.67, 42.61], [3.12, 4.66, 42.5], [0.44, 4.66, 42.5], [4.53, 4.67, 40.63], [0.39, 2.67, 40.67], [3.18, 2.67, 40.67], [1.78, 2.67, 38.79], [3.13, 4.67, 38.79], [0.43, 4.67, 38.79], [4.53, 4.67, 36.92], [0.38, 2.67, 36.92], [3.18, 2.67, 36.92], [1.78, 2.67, 35.05], [3.13, 4.67, 35.05], [0.43, 4.67, 35.05], [4.53, 4.67, 33.19], [0.38, 2.67, 33.18], [3.18, 2.67, 33.19], [1.77, 2.64, 31.33], [3.16, 4.56, 31.3], [0.46, 4.64, 31.33], [4.6, 4.57, 29.46], [0.38, 2.62, 29.49], [3.15, 2.66, 29.17], [1.69, 2.77, 27.43], [3.21, 4.67, 27.06], [0.62, 4.7, 27.86], [4.53, 8.66, 44.22], [0.31, 6.66, 44.4], [3.26, 6.66, 44.4], [1.78, 6.66, 42.61], [3.12, 8.66, 42.5], [0.44, 8.66, 42.5], [4.53, 8.66, 40.63], [0.39, 6.66, 40.67], [3.18, 6.66, 40.67], [1.78, 6.67, 38.79], [3.13, 8.66, 38.79], [0.43, 8.66, 38.79], [4.53, 8.66, 36.92], [0.38, 6.67, 36.92], [3.18, 6.66, 36.92], [1.78, 6.67, 35.05], [3.13, 8.66, 35.05], [0.43, 8.66, 35.05], [4.53, 8.66, 33.19], [0.38, 6.67, 33.18], [3.18, 6.66, 33.19], [1.78, 6.65, 31.36], [3.11, 8.7, 31.28], [0.41, 8.7, 31.29], [4.45, 8.46, 29.46], [0.34, 6.65, 29.59], [3.21, 6.42, 29.46], [1.74, 6.65, 27.77], [2.43, 8.72, 28.45], [0.0, 8.25, 27.41], [4.53, 0.67, 44.22], [0.31, 10.66, 44.4], [3.26, 10.66, 44.4], [1.78, 10.66, 42.61], [3.12, 0.67, 42.5], [0.44, 0.67, 42.5], [4.53, 0.67, 40.63], [0.39, 10.66, 40.67], [3.18, 10.66, 40.67], [1.78, 10.66, 38.79], [3.13, 0.67, 38.79], [0.43, 0.67, 38.79], [4.53, 0.67, 36.92], [0.38, 10.66, 36.92], [3.18, 10.66, 36.92], [1.78, 10.66, 35.05], [3.13, 0.67, 35.05], [0.43, 0.67, 35.05], [4.53, 0.67, 33.19], [0.38, 10.66, 33.18], [3.18, 10.66, 33.19], [1.73, 10.71, 31.29], [3.16, 0.74, 31.35], [0.39, 0.62, 31.27], [4.44, 0.72, 29.41], [5.35, 10.58, 29.32], [2.44, 11.51, 29.2], [1.3, 10.44, 27.58], [3.46, 10.71, 26.76], [5.48, 1.13, 27.36]], "relaxed_positions_A": [[0.62, 4.53, 6.8], [1.69, 1.42, 7.07], [2.6, 3.56, 7.08], [0.04, 0.31, 7.45], [4.34, 1.91, 7.87], [3.8, 5.29, 8.13], [2.73, 0.9, 8.83], [5.46, 3.63, 8.94], [0.95, 5.94, 9.26], [2.1, 2.86, 9.38], [3.43, 0.98, 10.77], [4.55, 3.86, 11.05], [5.48, 0.1, 11.25], [2.75, 2.9, 11.33], [1.63, 4.47, 12.03], [1.12, 1.83, 12.2], [0.0, 3.41, 12.89], [2.75, 0.2, 13.02], [3.71, 2.45, 13.18], [4.84, 5.35, 13.44], [0.67, 3.48, 14.83], [1.79, 0.39, 15.09], [2.75, 2.63, 15.25], [5.5, 5.42, 15.38], [4.38, 1.0, 16.07], [3.88, 4.36, 16.24], [2.75, 5.94, 16.93], [0.0, 2.73, 17.06], [0.96, 4.97, 17.22], [2.09, 1.88, 17.48], [3.42, 0.01, 18.87], [4.54, 2.91, 19.13], [0.0, 5.16, 19.29], [2.75, 1.95, 19.42], [1.63, 3.52, 20.11], [1.12, 0.89, 20.28], [5.5, 2.46, 20.97], [2.77, 5.24, 21.08], [3.7, 1.52, 21.26], [4.84, 4.39, 21.58], [0.63, 2.48, 22.9], [1.84, 5.34, 23.14], [2.74, 1.79, 23.34], [0.05, 4.41, 23.53], [4.4, 0.07, 24.01], [3.96, 3.41, 24.43], [2.78, 5.0, 24.98], [5.5, 1.64, 25.11], [1.16, 3.78, 25.27], [2.17, 0.94, 25.54], [0.62, 10.53, 6.8], [1.69, 7.41, 7.07], [2.6, 9.55, 7.08], [0.04, 6.3, 7.45], [4.34, 7.9, 7.87], [3.8, 11.28, 8.13], [2.73, 6.9, 8.83], [5.46, 9.62, 8.94], [0.95, 11.93, 9.26], [2.1, 8.86, 9.38], [3.43, 6.97, 10.77], [4.55, 9.85, 11.05], [5.48, 6.1, 11.25], [2.75, 8.9, 11.33], [1.63, 10.46, 12.03], [1.12, 7.83, 12.2], [0.0, 9.41, 12.89], [2.75, 6.2, 13.02], [3.71, 8.44, 13.18], [4.84, 11.35, 13.44], [0.67, 9.47, 14.83], [1.79, 6.38, 15.09], [2.75, 8.63, 15.25], [5.5, 11.41, 15.38], [4.38, 6.99, 16.07], [3.88, 10.36, 16.24], [2.75, 11.93, 16.93], [0.0, 8.72, 17.06], [0.96, 10.97, 17.22], [2.09, 7.88, 17.48], [3.42, 6.0, 18.87], [4.54, 8.91, 19.13], [0.0, 11.15, 19.29], [2.75, 7.94, 19.42], [1.63, 9.52, 20.11], [1.12, 6.89, 20.28], [5.5, 8.46, 20.96], [2.77, 11.26, 21.08], [3.72, 7.49, 21.27], [4.85, 10.39, 21.49], [0.69, 8.52, 22.91], [1.77, 11.47, 23.08], [2.75, 7.66, 23.35], [0.03, 10.47, 23.41], [4.46, 6.02, 24.26], [3.88, 9.45, 24.24], [2.79, 11.1, 24.87], [5.5, 7.9, 25.15], [1.03, 10.08, 25.27], [2.03, 6.79, 25.53], [4.49, 4.65, 44.16], [0.27, 2.65, 44.33], [3.22, 2.65, 44.34], [1.74, 2.65, 42.54], [3.08, 4.65, 42.43], [0.4, 4.65, 42.43], [4.5, 4.66, 40.56], [0.35, 2.65, 40.6], [3.14, 2.65, 40.6], [1.74, 2.66, 38.72], [3.1, 4.65, 38.72], [0.39, 4.65, 38.72], [4.5, 4.65, 36.85], [0.34, 2.66, 36.85], [3.14, 2.66, 36.85], [1.74, 2.66, 34.99], [3.1, 4.65, 34.99], [0.39, 4.65, 34.99], [4.5, 4.65, 33.12], [0.34, 2.66, 33.12], [3.14, 2.66, 33.12], [1.74, 2.63, 31.25], [3.12, 4.56, 31.25], [0.41, 4.63, 31.28], [4.55, 4.56, 29.38], [0.32, 2.59, 29.45], [3.11, 2.64, 29.16], [1.7, 2.74, 27.38], [3.24, 4.66, 27.08], [0.67, 4.68, 27.89], [4.49, 8.65, 44.16], [0.27, 6.65, 44.33], [3.22, 6.65, 44.34], [1.74, 6.65, 42.54], [3.08, 8.65, 42.43], [0.4, 8.65, 42.43], [4.5, 8.65, 40.56], [0.35, 6.65, 40.6], [3.14, 6.65, 40.6], [1.74, 6.65, 38.72], [3.1, 8.65, 38.72], [0.39, 8.65, 38.72], [4.5, 8.65, 36.85], [0.34, 6.65, 36.85], [3.14, 6.65, 36.85], [1.74, 6.65, 34.99], [3.1, 8.65, 34.99], [0.39, 8.65, 34.99], [4.5, 8.65, 33.12], [0.34, 6.65, 33.12], [3.14, 6.65, 33.12], [1.74, 6.63, 31.29], [3.08, 8.7, 31.24], [0.38, 8.68, 31.25], [4.41, 8.47, 29.4], [0.29, 6.65, 29.56], [3.18, 6.43, 29.43], [1.7, 6.66, 27.75], [2.35, 8.75, 28.47], [-0.04, 8.24, 27.37], [4.49, 0.65, 44.16], [0.27, 10.65, 44.33], [3.22, 10.65, 44.34], [1.74, 10.65, 42.54], [3.08, 0.66, 42.43], [0.4, 0.65, 42.43], [4.5, 0.66, 40.56], [0.35, 10.65, 40.6], [3.14, 10.65, 40.6], [1.74, 10.65, 38.72], [3.1, 0.66, 38.72], [0.39, 0.66, 38.72], [4.5, 0.66, 36.85], [0.34, 10.65, 36.85], [3.14, 10.65, 36.85], [1.74, 10.65, 34.99], [3.1, 0.66, 34.99], [0.39, 0.66, 34.99], [4.5, 0.66, 33.12], [0.34, 10.65, 33.12], [3.14, 10.65, 33.12], [1.68, 10.69, 31.21], [3.13, 0.72, 31.31], [0.36, 0.61, 31.23], [4.42, 0.71, 29.37], [5.33, 10.57, 29.33], [2.41, 11.54, 29.17], [1.25, 10.48, 27.54], [3.44, 10.7, 26.77], [5.49, 1.06, 27.34]], "largest_force_eV_per_A": 0.018}, "notes_on_the_results": {"warnings": ["The joined cell has rearranged, moving an atom of F in CaF₂ by 2.1 Å, and another search could end elsewhere.", "The crystals have begun to react or mix, and the values include that. These atoms have lost at least half of their shortest bonds to their own crystal, and are bonded to the other: 1 F of CaF₂ (from Ca to Sn)."]}, "run_times": ["structure search with the learned potential PET-MAD and D3 (190 atoms): 394 s on 16 vCPUs (AMD EPYC).", "r²SCAN+rVV10 potentials and edges of a bulk crystal in our DFT code, 2 runs (3 to 10 atoms): 6 to 9 s each on 16 vCPUs (AMD EPYC, Intel Xeon).", "HSE06 band edges of a bulk crystal in our DFT code, 2 runs (3 to 10 atoms): 5 to 25 s each on 16 vCPUs (Intel Xeon).", "r²SCAN+rVV10 relaxation of a slab in our DFT code, 3 runs (90 to 190 atoms): 69 to 1,047 s each on 16 vCPUs (AMD EPYC).", "r²SCAN+rVV10 single point of a slab in our DFT code, 3 runs (90 to 190 atoms): 44 to 266 s each on 16 vCPUs (AMD EPYC)."]}